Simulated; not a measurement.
{"formula": "K2RaIrO4", "space_group": "I-4m2", "property": "altermagnetism and spin splitting", "method": {"name": "r²SCAN", "program": "dft", "known_error": "Its classing of a given order agreed with a second analysis for all 137 antiferromagnets in our tests, so it is as sure as the calculated order and structure."}, "notes": ["In the calculated order, spins are opposed in all of the Ir–Ir pairs at 5.77 Å and in none at 6.36 Å. The real crystal's pattern can be another.", "The values leave out spin–orbit coupling.", "The remaining notes are on the crystal's structure and ground state.", "Nearly all the compounds of Ra from which the hull is built are copies of like elements' compounds, so a missing competing phase is likelier than usual.", "With spin–orbit coupling a gap in r²SCAN is usually too narrow, so it needn't be nearer the real one than the gap without.", "The magnetic orders were compared without spin–orbit coupling, which is strong on Ir, and can change which is lowest.", "r²SCAN can choose the wrong magnetic order, or give one to a crystal that really has none."], "caution": "The crystal's structure or ground state is in some doubt; see the notes after the results.", "values": {"is_altermagnet": false, "largest_spin_moment_within_a_sphere_μB": 1.16}, "structure": {"cell": {"a": 6.361, "c": 7.219}, "sites": [["K", "2a", 0, 0, 0], ["K", "2c", 0, 0.5, 0.25], ["Ra", "2b", 0, 0, 0.5], ["Ir", "2d", 0, 0.5, 0.75], ["O", "8h", 0.288, 0.788, 0.25]], "relaxed_in": "r²SCAN", "starting_structure": "a guess, made by putting other elements into another crystal's structure, with its cell estimated from like compounds, by learned potentials and a fit to DFT's volumes"}, "ground_state": {"method": "r²SCAN", "program": "dft", "energy_above_hull_meV_per_atom": 0, "magnetic_order": "antiferromagnetic"}, "notes_on_the_results": {"notes": ["It isn't an altermagnet, since a translation takes one spin's atoms to the other's, which makes the two spins' bands the same at every k-point. None of the orders that were searched is one.", "The remaining notes are on the crystal's structure and ground state.", "Without a U, the gap in r²SCAN of a compound with moments on an open d shell can be several times too narrow."]}}